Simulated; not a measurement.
{"formula": "LuUCu4Si4", "space_group": "P4/mmm", "property": "orbital make-up of the electronic states", "method": {"name": "r²SCAN, with Löwdin's projections of the states", "program": "our DFT code", "known_error": "In our tests on 61 crystals, our DFT code and VASP agreed within 0.05 eV on a centre and 1 point on a share nine times in ten, but another choice of orbitals often changes a share by 10 to 60% of itself, and typically moves a centre by 0.1 eV, or by 0.3 for an early metal's d and 0.7 for a metal's p."}, "notes": ["Our DFT code projects the states on free atoms' orbitals, made orthogonal by Löwdin's method, and our own script averages over energy, so counts and shares are approximate.", "A shell's centre is the mean energy of the middle 80% of its filled states, over all its element's atoms, and its marks are the means around their 10% and 90% points. Its count includes its share of the bonds, so a formally empty shell has one too.", "Energies are from the Fermi level, and states are counted down to −12 eV, or −17 for Lu 5d, U 6d and Si 3p. A shell may have gaps between its marks, so its centre is a mean and needn't be a level. Weight in a distant band can pull a mark far out, and the centre too.", "In reality the 5f states of U are much changed by spin–orbit coupling and by correlation, which are left out, so their figures are only a rough guide.", "Densities of states are of both spins, and are converged to about 5%, except beside narrow peaks and in dips. Those at the Fermi level are averaged over about 0.1 eV, so beside a steep edge they take in its tail.", "The rest of the states lies in shells that aren't named, such as most elements' outer s, or in no orbital, as between the atoms. Most metals' empty p shells aren't projected on, so their neighbours' counts and shares take in part of that weight.", "The d shells of Lu and U are wide enough to take in part of the neighbours' states, so their weight in the filled states and at the Fermi level can be too high.", "r²SCAN puts Lu's filled 4f levels too high, so their centre is too shallow.", "These states are calculated without spin–orbit coupling, which would split Lu 4f.", "The remaining notes are on the crystal's structure and ground state.", "A partly filled 5f shell has several states in r²SCAN, and a calculation can end in one that is up to 0.1 eV per atom above the lowest, with another gap and another ranking of the magnetic orders. In our tests, r²SCAN's volumes for metals with moments on uranium ran from 4% too small to 7% too large.", "DFT can miss strong correlation in the 5f bands of uranium, so the real states at the Fermi level may be quite different.", "r²SCAN can give a metal moments that are too large, or that the real one lacks, and can choose the wrong order."], "caution": "The crystal's structure or ground state is in some doubt; see the notes after the results.", "values": {"filled_shells": {"Lu 5d": {"electrons_per_atom": 2.4, "centre_eV": -3.39, "lower_mark_eV": -9.1, "upper_mark_eV": -0.6}, "Lu 4f": {"electrons_per_atom": 14.0, "centre_eV": -5.2, "lower_mark_eV": -5.3, "upper_mark_eV": -5.1}, "U 6d": {"electrons_per_atom": 3.0, "centre_eV": -3.42, "lower_mark_eV": -9.0, "upper_mark_eV": -0.8}, "U 5f": {"electrons_per_atom": 2.9, "centre_eV": -0.61, "lower_mark_eV": -2.4, "upper_mark_eV": -0.2}, "Cu 3d": {"electrons_per_atom": 9.7, "centre_eV": -3.99, "lower_mark_eV": -5.1, "upper_mark_eV": -2.6}, "Si 3p": {"electrons_per_atom": 3.1, "centre_eV": -3.8, "lower_mark_eV": -7.1, "upper_mark_eV": -1.1}}, "states_at_the_fermi_level_per_eV_per_atom": 0.31, "mean_states_per_eV_per_atom_in_ranges_from_the_fermi_level": {"−1.5 to 0 eV": 0.5, "−0.3 to 0 eV": 0.38, "0 to 0.3 eV": 0.29, "0 to 1.5 eV": 0.48}, "shares_at_the_fermi_level_percent": {"U 5f": 45, "Si 3p": 20, "Lu 5d": 11, "U 6d": 9, "Cu 3d": 8, "the rest": 7}, "states_at_the_fermi_level_per_eV_per_atom_of_its_element": {"Lu 5d": 0.35, "Lu 4f": 0.001, "U 6d": 0.28, "U 5f": 1.4, "Cu 3d": 0.062, "Si 3p": 0.16}}, "structure": {"cell": {"a": 3.938, "c": 9.945}, "sites": [["Lu", "1a", 0, 0, 0], ["U", "1d", 0.5, 0.5, 0.5], ["Cu", "4i", 0, 0.5, 0.2447], ["Si", "2g", 0, 0, 0.381], ["Si", "2h", 0.5, 0.5, 0.1169]], "relaxed_in": "r²SCAN", "starting_structure": "a guess, made by putting other elements into another crystal's structure, and relaxing or resizing it with learned potentials"}, "ground_state": {"method": "r²SCAN", "program": "our DFT code", "energy_above_hull_meV_per_atom": 0, "magnetic_order": "antiferromagnetic", "kind_of_order_is_decided_in_this_method": false}, "notes_on_the_results": {"notes": ["Within 1.5 eV of the Fermi level the density of states, per eV and atom and averaged over about 0.1 eV, is highest (0.81) at −0.45 eV. Within 1.5 eV of the Fermi level it is lowest (0.28) at +0.30 eV.", "The remaining notes are on the crystal's structure and ground state.", "The ground state's moments on uranium are the spins alone, without the orbital moments that spin–orbit coupling brings. The real moments on uranium, and their order, may be quite different, and in many such metals they vanish.", "The magnetic order is undecided, since the lowest states are too close to rank with confidence."]}, "run_times": {"this_property": ["Our DFT code, r²SCAN single point with density of states (20 atoms, 243 k-points, 1,156-point k-mesh for the density of states, spin-polarised): 50 s on 16 vCPUs (AMD EPYC)."]}}